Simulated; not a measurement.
{"series": "Single impacts of F at 5 eV on Si(100), along the normal, aimed at point 1 of an evenly scattered sequence", "what_changes": "the surface's ending or coverage, and with it the atoms at the aim", "about": "These values are gathered from the members' own records, and the series may have further members that aren't given here. A pair of members is compared in the methods that have both. The methods disagree on it if two put it in opposite orders, each by more than any stated margin, and it's otherwise too close to tell if one is within that margin. Signs are counted likewise. A percentage is null where the mean size is within the margin. Agreement between methods doesn't show that they're right.", "quantities": [{"quantity": "the share of its energy that the projectile takes away, in %", "methods_and_checks": ["Each value is from one trajectory of a neutral atom into a slab at rest, by Born–Oppenheimer dynamics in VASP in the functional that is named. It hasn't been checked against measurements. The periodic cells are small, which can change what leaves and the damage. Such cells were tested against much larger ones with Ar, on a learned potential. Where either cell lost an atom off its top, both lost as many in about 70%. The counts of broken bonds differed by 28% of their mean. Bonds are judged by distance."], "members": [{"member": "Si(100)-(2×1), with one Br on each dimer atom", "note": "In r²SCAN: The F is reflected, and keeps 1.43 eV (28.5% of its energy). Nothing else leaves within 542 fs. No bond is left broken or new.", "r²SCAN": 28.5}, {"member": "Si(100)-(2×1), with one Cl on each dimer atom", "note": "In r²SCAN: The F stays, and once relaxed lies 1.4 Å beneath the host's top, bonded to 2 Si (1.77 to 1.80 Å). Nothing leaves within 296 fs. Once relaxed, atoms of the slab that have moved by over 1 Å: none. The furthest move is 0.60 Å. Bonds between its remaining atoms that are broken: 1 Si–Si. New ones: none. Its own record lists a doubt.", "r²SCAN": 0.0}, {"member": "Si(100)-(2×1), with one F on each dimer atom", "note": "In r²SCAN: The F stays, and once relaxed lies 3.0 Å beneath the host's top, bonded to 2 Si (1.76 to 1.78 Å). Nothing leaves within 280 fs. Once relaxed, atoms of the slab that have moved by over 1 Å: none. The furthest move is 0.62 Å. Bonds between its remaining atoms that are broken: 1 Si–Si. New ones: none. Its own record lists a doubt.", "r²SCAN": 0.0}, {"member": "bare Si(100), with buckled dimers (p(2×2))", "note": "In r²SCAN: The F stays, and once relaxed lies 2.5 Å beneath the host's top, bonded to 1 Si (1.76 Å). Nothing leaves within 243 fs. Once relaxed, atoms of the slab that have moved by over 1 Å: 2 Si (the deepest began 0.7 Å beneath the host's top). The furthest move is 2.10 Å. Bonds between its remaining atoms that are broken: 1 Si–Si. New ones: 2 Si–Si (2.48 to 2.49 Å). Its own record lists a doubt.", "r²SCAN": 0.0}, {"member": "bare Si(100), with buckled dimers (p(2×2)), after adding 13.5 F per nm²", "note": "In r²SCAN: The F is reflected, but skims along the surface with 1.03 eV, and its motion along the normal is 0.25 eV short of getting away. It was taken out before it met the surface again, so its fate is open. Nothing else leaves within 309 fs. No bond is left broken or new. Its own record lists a doubt."}]}, {"quantity": "the projectile's greatest depth beneath the top layer of Si atoms, in Å", "methods_and_checks": ["Each value is from one trajectory of a neutral atom into a slab at rest, by Born–Oppenheimer dynamics in VASP in the functional that is named. It hasn't been checked against measurements. That layer's height is the one above which the slab at rest has about one such atom per 30 Å²."], "members": [{"member": "Si(100)-(2×1), with one Br on each dimer atom", "note": "Its highest Si, which is bonded to 3 Si and 1 Br, lies 0.0 Å above that layer, and its highest atom of any kind 2.1 Å.", "r²SCAN": -2.84}, {"member": "Si(100)-(2×1), with one Cl on each dimer atom", "note": "Its highest Si, which is bonded to 3 Si and 1 Cl, lies 0.0 Å above that layer, and its highest atom of any kind 1.9 Å. Its own record lists a doubt.", "r²SCAN": 1.24}, {"member": "Si(100)-(2×1), with one F on each dimer atom", "note": "Its highest Si, which is bonded to 3 Si and 1 F, lies 0.0 Å above that layer, and its highest atom of any kind 1.5 Å. Its own record lists a doubt.", "r²SCAN": 3.86}, {"member": "bare Si(100), with buckled dimers (p(2×2))", "note": "Its highest Si, which is bonded to 3 Si, lies 0.0 Å above that layer, and its highest atom of any kind 0.0 Å. Its own record lists a doubt.", "r²SCAN": 2.75}, {"member": "bare Si(100), with buckled dimers (p(2×2)), after adding 13.5 F per nm²", "note": "Its highest Si, which is bonded to 2 Si and 2 F, lies 0.2 Å above that layer, and its highest atom of any kind 1.2 Å. Its own record lists a doubt.", "r²SCAN": -1.98}]}, {"quantity": "the greatest kinetic energy of any of the slab's atoms, in eV", "methods_and_checks": ["Each value is from one trajectory of a neutral atom into a slab at rest, by Born–Oppenheimer dynamics in VASP in the functional that is named. It hasn't been checked against measurements."], "members": [{"member": "Si(100)-(2×1), with one Br on each dimer atom", "r²SCAN": 1.73}, {"member": "Si(100)-(2×1), with one Cl on each dimer atom", "note": "Its own record lists a doubt.", "r²SCAN": 4.6}, {"member": "Si(100)-(2×1), with one F on each dimer atom", "note": "Its own record lists a doubt.", "r²SCAN": 1.83}, {"member": "bare Si(100), with buckled dimers (p(2×2))", "note": "Its own record lists a doubt.", "r²SCAN": 1.46}, {"member": "bare Si(100), with buckled dimers (p(2×2)), after adding 13.5 F per nm²", "note": "Its own record lists a doubt.", "r²SCAN": 1.74}]}, {"quantity": "the potential energy at the step with the greatest force on the projectile, in eV", "methods_and_checks": ["Single points in VASP on structures from one r²SCAN trajectory for each member, counted from the slab at rest and the projectile far away. All the methods share those structures, and what an impact leaves is partly chance, so their agreement doesn't make a jump between members a trend. No such energy has been checked against a measurement."], "members": [{"member": "Si(100)-(2×1), with one Br on each dimer atom", "r²SCAN": 2.39, "r²SCAN+rVV10": 2.32, "PBEsol": 1.61, "RPBE": 2.5}, {"member": "Si(100)-(2×1), with one Cl on each dimer atom", "note": "Its own record lists a doubt.", "r²SCAN": 2.21, "r²SCAN+rVV10": 2.12, "PBEsol": 1.46, "RPBE": 2.63}, {"member": "Si(100)-(2×1), with one F on each dimer atom", "note": "Its own record lists a doubt.", "r²SCAN": -0.01, "r²SCAN+rVV10": -0.12, "PBEsol": -0.87, "RPBE": 0.17}, {"member": "bare Si(100), with buckled dimers (p(2×2))", "note": "Its own record lists a doubt.", "r²SCAN": -0.84, "r²SCAN+rVV10": -0.92, "PBEsol": -1.44, "RPBE": -0.44}, {"member": "bare Si(100), with buckled dimers (p(2×2)), after adding 13.5 F per nm²", "note": "Its own record lists a doubt.", "r²SCAN": 2.38, "r²SCAN+rVV10": 2.32, "PBEsol": 1.97, "RPBE": 2.54}], "agreement": {"margin": 0.2, "all methods": {"on_each_member's_sign": {"agree": 4, "disagree": 0, "too_close_to_tell": 1}, "on_each_pair's_order": {"agree": 7, "disagree": 0, "too_close_to_tell": 3}}, "r²SCAN+rVV10 against r²SCAN": {"on_each_member's_sign": {"agree": 4, "disagree": 0, "too_close_to_tell": 1}, "on_each_pair's_order": {"agree": 7, "disagree": 0, "too_close_to_tell": 3}, "mean_difference": -0.082, "mean_absolute_difference_as_percent_of_the_mean_size": 5.2, "mean_absolute_difference_in_changes_between_members_as_percent_of_their_mean_size": 1.4}, "PBEsol against r²SCAN": {"on_each_member's_sign": {"agree": 4, "disagree": 0, "too_close_to_tell": 1}, "on_each_pair's_order": {"agree": 7, "disagree": 0, "too_close_to_tell": 3}, "mean_difference": -0.68, "mean_absolute_difference_as_percent_of_the_mean_size": 43.4, "mean_absolute_difference_in_changes_between_members_as_percent_of_their_mean_size": 12.2}, "RPBE against r²SCAN": {"on_each_member's_sign": {"agree": 4, "disagree": 0, "too_close_to_tell": 1}, "on_each_pair's_order": {"agree": 7, "disagree": 0, "too_close_to_tell": 3}, "mean_difference": 0.254, "mean_absolute_difference_as_percent_of_the_mean_size": 16.2, "mean_absolute_difference_in_changes_between_members_as_percent_of_their_mean_size": 9.7}}}]}